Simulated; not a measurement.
{"reaction": "MoOF4 + Si(OH)3(Si(OH)3) → Mo(OSi(OH)3)(Si(OH)3)F4", "site": "Si(OH)3(Si(OH)3) stands for an oxygen vacancy, which is an Si–Si bond. The surface is silica.", "what": "Addition across Mo=O.", "about": "In area-selective deposition, unwanted growth often starts at a few sites or flaws of the surface that should stay bare. This is one first reaction at such a site, of a precursor, a fragment of one, an inhibitor, a co-reactant or a by-product. The second reactant is a small molecule that stands for one site of a surface, and its other groups only cap the bonds that would go on into the solid. It's free in the gas, so it lacks the solid's stiffness, crowding and neighbouring sites, and a cap that bends round and binds can set a value or a trend. Each molecule is taken as a monomer, though some dimerise, as many of Al's do. The entropies and rates are those of two free molecules, so they don't give a chance of sticking to a surface. The reaction was listed by rule, so the same pair may react faster in another way, and its molecules may never have been made. A complex may be held by a cap, and needn't be the lowest. Formulas show which atoms were joined at the start, and no multiple bonds.", "method": {"program": "PySCF 2.15.1, in Gaussian basis sets with density fitting. Elements beyond Kr have scalar-relativistic core potentials, and lighter ones no relativity.", "search": "The learned potential OrbMol-v2 searched each molecule's shapes, conformers and spins. It sought the path from random guesses with the bonds half made, and by drawing the free molecules together, and followed each saddle down on both sides. Isomers of one complex are taken to interconvert freely.", "structures": "The lowest few forms of each molecule and the lowest path's saddles were relaxed in ωB97X-D3(BJ), in def2-TZVP with def2-SVP on C and H. So were that path's intermediates, and the reactants' complex and the deepest one where the potential binds them by over 34 kJ/mol, in one whole spin. That functional also gave the harmonic vibrations (by finite differences), the dipoles, the Mayer bond orders and the Hirshfeld charges, whose free atoms are spherical, spin-restricted Hartree–Fock ones."}, "no_result": "No minimum was found in which Mo(OSi(OH)3)(Si(OH)3)F4 stays as it's written. In ωB97X-D3(BJ) the lowest of its 3 starts relaxed to a form in which a new F–Si bond has formed and a ligand has left the Mo. So no path was sought.", "run_times": ["search over shapes, conformers and spins, with the learned potential OrbMol-v2, 3 runs (6 to 20 atoms): 22 to 116 s each on 4 vCPUs (AMD EPYC, Intel Xeon).", "ωB97X-D3(BJ) relaxations and vibrations, and single points in four functionals, in PySCF, 2 runs (6 to 14 atoms): 175 to 511 s each on 8 vCPUs (AMD EPYC).", "ωB97X-D3(BJ) relaxations and vibrations, and single points in four functionals, in PySCF (20 atoms): 1,759 s on 32 vCPUs (AMD EPYC)."]}